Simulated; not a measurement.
{"formula": "Sc3RhPd2", "space_group": "P4/mmm", "property": "plasma frequency and Fermi velocity", "method": {"name": "r²SCAN", "program": "The DFT code and BoltzTraP2 26.3.1", "known_error": "In our tests on 28 metals, its plasma frequencies missed the measured ones by 13% in the median and were mostly too high, most of all in the magnets Fe and FeSn, at 1.7 and 2.6 times the measured."}, "notes": ["BoltzTraP2 interpolated the bands from 462 irreducible k-points. The sums over the Fermi surface are at 300 K, without spin–orbit coupling. The plasma frequency is Drude's, unscreened. All electrons are taken to have one mean free path λ, which isn't calculated. Correlations that make electrons heavier are left out."], "values": {"plasma_frequency_eV": 5.74, "rms_fermi_velocity_1e5_m_per_s": 6.31, "resistivity_times_mean_free_path_1e-16_ohm_m2": 9.92, "lowest_plasma_frequency_eV": 5.39, "highest_plasma_frequency_eV": 6.37, "resistivity_times_mean_free_path_along_best_axis_1e-16_ohm_m2": 8.6, "resistivity_times_mean_free_path_along_worst_axis_1e-16_ohm_m2": 10.7}, "structure": {"cell": {"a": 3.243, "c": 9.936}, "sites": [["Sc", "1a", 0, 0, 0], ["Sc", "2g", 0, 0, 0.3387], ["Rh", "1d", 0.5, 0.5, 0.5], ["Pd", "2h", 0.5, 0.5, 0.1684]], "relaxed_in": "r²SCAN", "starting_structure": "a guess, made by putting other elements into another crystal's structure, and relaxing or resizing it with learned potentials"}, "ground_state": {"method": "r²SCAN", "program": "dft", "energy_above_hull_meV_per_atom": 5, "magnetic_order": "none"}, "notes_on_the_results": {"notes": ["The plasma frequency is 5.39 eV in the ab plane and 6.37 along c, with a root mean square of 5.74. On their own k-mesh, these sums have 0.55 states per eV and atom at the Fermi level.", "The resistivity times λ is 10.7 × 10⁻¹⁶ Ω m² in the ab plane and 8.60 along c, with a harmonic mean of 9.92."]}, "run_times": {"this_property": ["r²SCAN single point with band energies, 4 runs (6 atoms, 432 k-points): from 12 s (bands at 84 k-points) to 25 s (bands at 320 k-points) on 4 vCPUs (AMD EPYC), summing to 78 s.", "r²SCAN single point with band energies (6 atoms, 432 k-points, bands at 462 k-points): 8 s on 16 vCPUs (AMD EPYC).", "BoltzTraP2, band interpolation and Boltzmann transport, 3 runs (6 atoms, 6 bands): from 12 s (84 irreducible k-points) to 13 s (462 irreducible k-points) on 4 vCPUs (AMD EPYC), summing to 38 s.", "Together these used 9.9 vCPU-minutes."]}}